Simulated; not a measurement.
{"formula": "Zr4VSe8", "space_group": "C2/m", "property": "magnetic ground state among collinear orders", "method": {"name": "r²SCAN", "program": "dft", "known_error": "On metals of V to Ni other than oxides and halides in our tests, it told rightly whether a magnet has a net moment or is an antiferromagnet in 82 of 96, made strong magnets' net moments 14% too large on average, and gave moments to 13 of 22 that have no magnetic order. Its competing phases and elements may have used any of our builds. Put on one zero, their energies agreed within 0.13 meV per atom in nine of ten, but about one magnetic run in fifty ended in another state."}, "notes": ["The moments are spins alone, and a site's is that within a sphere whose radius is about 0.4 of its atom's shortest bond.", "Plain r²SCAN's moments in the antiferromagnetic metals that we tested were about right where the measured ones are large, but 1 to 2 μB too high where those are about 2 μB or less. Plain r²SCAN also gives moments, small or large, to many metals that have no magnetic order.", "Without a U, r²SCAN can turn an insulating sulfide or selenide with moments into a metal, as r²SCAN did GaV₄S₈ in our tests, though most such metals had no gap in HSE06 either."], "caution": "Some of these results are doubtful; see the notes after them.", "values": {"magnetic_order": "antiferromagnetic", "kind_of_order_is_decided_in_this_method": true, "net_moment_μB_per_formula_unit": 0.0, "site_moments_μB": {"V": [2.24, -2.24]}, "list_of_orders": [{"order": "the ground state's order (spins opposed in all of the V–V pairs at 7.31 Å and all at 7.52 Å)", "energy_meV_per_magnetic_atom": -9.2}, {"order": "spins opposed in all of the V–V pairs at 7.31 Å and none at 7.52 Å", "energy_meV_per_magnetic_atom": -8.8}, {"order": "parallel spins", "energy_meV_per_magnetic_atom": 0}, {"order": "spins opposed in half of the V–V pairs at 7.31 Å and half at 7.52 Å", "energy_meV_per_magnetic_atom": 1.2}]}, "structure": {"cell": {"a": 12.539, "b": 7.535, "c": 8.982, "beta": 133.66}, "sites": [["Zr", "4g", 0, 0.2595, 0], ["Zr", "4i", 0.2588, 0, 0.5063], ["V", "2c", 0, 0, 0.5], ["Se", "4i", 0.0387, 0, 0.828], ["Se", "4i", 0.4513, 0, 0.1654], ["Se", "8j", 0.2031, 0.2455, 0.6681]], "relaxed_in": "r²SCAN", "starting_structure": "a guess, made by putting other elements into another crystal's structure, and relaxing or resizing it with learned potentials"}, "ground_state": {"method": "r²SCAN", "program": "dft", "energy_above_hull_meV_per_atom": 0}, "notes_on_the_results": {"notes": ["By their coarse meshes of k-points, the list's energies can be several meV off.", "Spins are opposed in all of the V–V pairs at 7.31 Å and in all at 7.51 Å. The spins form alternating (100) layers, 4.5 Å apart. With its spins parallel, the net moment is 2.34 μB per formula unit, which counts the spin outside the spheres too.", "This is the lowest state found from six collinear starts. The list's distances and energies, per V, are from rougher runs with fewer k-points, on the structure relaxed from parallel spins. With the two compared states relaxed and with the full k-points, this state lies 8.0 meV per V below parallel spins. The list leaves out further states, from +4.6 up."]}}